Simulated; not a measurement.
{"property": "nucleation of a metal on a surface: a small cluster, flat against heaped", "metal": "Ir", "atoms": 6, "substrate": "α-cristobalite SiO₂(101) with 4.9 Si–CH₃ per nm²", "series": ["Ir clusters on α-cristobalite SiO₂(101) with 4.9 Si–CH₃ per nm², by the number of atoms", "Clusters of 6 atoms on α-cristobalite SiO₂(101) with 4.9 Si–CH₃ per nm², by the metal", "Clusters of 6 Ir atoms, by the substrate"], "slab": "The slab was cut from the bulk crystal, with two sheets of tetrahedra. Its lowest layers are held at the bulk's places, and their cut bonds are capped with H. Its top was annealed with the learned potential PET-MAD-S 1.6, and r²SCAN+rVV10 then chose among several forms. Its cell has 128 atoms.", "method": "Plane-wave PAW DFT, with a dipole correction, a 2×2 k-mesh and 0.03 eV of Gaussian smearing, from which the energies are extrapolated to none. r²SCAN+rVV10 (cutoff 570 eV) chose the structures. PBEsol (510 eV) and rev-vdW-DF2 (510 eV) relaxed those again wherever they give a value, with no wider search. All are on r²SCAN+rVV10's lattice. HSE06+D3(BJ) (510 eV) gives single points on r²SCAN+rVV10's structures. In the DFT code each final energy had a search for lower electronic states with collinear spins, which doesn't try every magnetic order. There is no spin–orbit, zero-point or thermal term, and no vibrations were calculated. The free atom is in each method's lowest state, which needn't be the real atom's.", "search": "The learned potentials PET-MAD-S v1.6.0 and PET-OMat-S v1.0.0 (with D3) and a third one relaxed 546 random, grown and altered starts, and any that split or came within 4.3 Å of its periodic image was dropped. r²SCAN+rVV10 at 450 eV on a 1×1 k-mesh shifted off Γ began to relax 22 of their low structures, and went on with 8, of which 3 had the full settings. A potential also chose some of the relaxations' steps, but every structure here ends on DFT's own forces (at most 0.06 eV/Å, or 0.08 in the other relaxed methods).", "definitions": "A cluster is heaped if an atom sits on top of others, or stands over 1.2 Å above one and clearly further from the slab, so an upright one counts. Any other is called flat, and can be tilted, puckered or even three-dimensional. Either may be a saddle. One under which a bond of the slab has parted counts apart, as reacted. Reactions, alloying and defects weren't searched for. But for their difference, the energies are of the lower of flat and heaped, and a positive binding is a gain.", "known_errors": "This method missed our own marks against measurements. In r²SCAN+rVV10, dimers' binding on metals had a median error of 47% (0.09 eV; always guessing the measured median gives 34%), too strong in 6 of 14, with the right sign in 10 of 11 changes over 0.1 eV. Lone atoms' binding, nearly all on metals, had a median error of 26% (0.53 eV; always guessing the measured median gives 15%), too strong in 21 of 26, with the right sign in 48 of 62 changes over 0.1 eV. Whether the flat cluster of six is the lower gave the observed wetting in 50 of 59 pairs, and wrongly said 'wets' in 9 and 'does not wet' in 0, while guessing that metals alone are wetted gets 50. No nitride, silica or passivated face was among these. A search of twice the effort from another seed, on 25 random pairs of this sort, ended over 0.1 eV lower for 8 of 129 structures and as much higher for 1 (by at most 1.2 eV, or 11% of that one's binding against free atoms). It found 6 forms that the first hadn't, and missed 3. With a denser mesh (and a metal one layer thicker) or a wider sheet, the binding per atom of 12 clusters of four against free atoms moved by at most 0.09 eV (2%). Heaped less flat moved by at most 0.11 eV (10% of its mean size), but for one case whose new search missed the lowest heap, by 2.0 eV.", "doubts": ["Some of these results are doubtful; see the notes after them."], "energies_eV": {"binding per atom, against lone adatoms": {"r²SCAN+rVV10": 3.57, "PBEsol": 4.4, "rev-vdW-DF2": 3.99, "HSE06+D3(BJ)": 3.12}, "binding of the last atom, against a lone adatom": {"r²SCAN+rVV10": 5.03, "rev-vdW-DF2": 5.3}, "energy per atom over the bulk metal": {"r²SCAN+rVV10": 3.38, "PBEsol": 3.44, "rev-vdW-DF2": 3.26}, "binding per atom, against free atoms": {"r²SCAN+rVV10": 4.2, "PBEsol": 4.94, "rev-vdW-DF2": 4.45, "HSE06+D3(BJ)": 3.69}, "binding against two clusters, of 4 and 2 atoms": {"r²SCAN+rVV10": 4.74, "PBEsol": 5.24, "rev-vdW-DF2": 4.53, "HSE06+D3(BJ)": 4.28}, "binding against two clusters, of 3 and 3 atoms": {"r²SCAN+rVV10": 5.07, "rev-vdW-DF2": 5.2}}, "agreement_on_the_sign": {"binding per atom, against lone adatoms": "all 4 methods agree"}, "forms_not_found": {"flat": "Of the flat structures that r²SCAN+rVV10 followed, 5 became heaped and 1 reacted with the surface."}, "reacted_over_the_lowest_intact_in_r²SCAN+rVV10_eV": -1.31, "structures_in_r²SCAN+rVV10": {"surface_cell_ang": [[12.86, 0.0], [-2.05, 12.69]], "heaped": {"shape": "three-dimensional", "raised_atoms": 3, "distances_between_neighbours_ang": [2.3, 2.34, 2.38, 2.4, 2.41, 2.44, 2.46, 2.47, 2.48], "each_atom's_nearest_in_the_slab_ang": ["H 3.18, H 3.34", "O 2.29", "H 4.21", "H 2.85", "H 2.03, C 2.71", "H 1.87, C 2.40"], "heights_over_the_clean_slab's_highest_atom_but_H_ang": [2.45, 0.44, 3.75, 2.62, 1.31, 1.77], "largest_move_of_a_slab_atom_but_H_ang": 0.35, "bader_charge_e": -0.03, "atoms'_Hirshfeld_moments_muB": [1.0, 0.9, 1.0, 1.0, 0.9, 0.8], "moment_of_the_cell_muB": 6.0, "highest_filled_and_lowest_empty_level_on_the_mesh_from_the_vacuum_eV": [-4.36, -3.57], "binding_within_the_cluster_lifted_off_and_frozen_eV": 23.88, "binding_of_that_frozen_cluster_to_the_slab_eV": 1.31, "distance_to_its_periodic_image_ang": 9.5, "atoms_from_its_middle_ang": ["Ir 0.45 1.71 0.39", "Ir -0.46 0.81 -1.62", "Ir -0.65 0.11 1.70", "Ir 0.58 -1.66 0.56", "Ir 1.67 -0.11 -0.74", "Ir -1.59 -0.86 -0.29"], "nearest_slab_atoms_ang": ["H -1.87 -2.02 -1.73", "H 3.25 0.47 -1.89", "H -3.43 -0.91 -1.58", "O -1.13 0.20 -3.72", "C -2.83 -1.58 -2.21", "H 2.15 1.88 -2.29", "C 3.04 1.32 -2.60", "H 0.87 -3.73 -1.38", "H -1.17 3.62 -1.82", "H -3.43 -2.48 -2.35", "Si -0.13 0.97 -4.81", "O -0.02 2.51 -4.36", "Si -2.46 -0.78 -3.84"]}, "reacted": {"shape": "three-dimensional", "distances_between_neighbours_ang": [2.31, 2.32, 2.35, 2.35, 2.35, 2.36, 2.36, 3.27, 3.29, 3.31], "each_atom's_nearest_in_the_slab_ang": ["H 1.59, C 2.02", "H 3.04, H 3.18, H 3.38", "H 1.57, C 2.07", "H 2.42", "H 3.18, C 3.43", "H 1.80, C 2.40, O 2.48"], "heights_over_the_clean_slab's_highest_atom_but_H_ang": [0.87, 2.07, 1.42, 1.74, 2.42, 0.47], "slab_bonds_parted": {"C–H": 2}, "largest_move_of_a_slab_atom_but_H_ang": 0.18, "bader_charge_e": 0.55, "atoms'_Hirshfeld_moments_muB": [0.1, 0.8, -0.1, 0.1, 0.9, 0.2], "moment_of_the_cell_muB": 2.0, "highest_filled_and_lowest_empty_level_on_the_mesh_from_the_vacuum_eV": [-4.95, -4.27], "distance_to_its_periodic_image_ang": 8.3, "atoms_from_its_middle_ang": ["Ir 2.27 0.20 -0.62", "Ir -0.44 -1.18 0.57", "Ir -2.36 -0.06 -0.08", "Ir -1.27 2.00 0.24", "Ir 0.63 0.88 0.92", "Ir 1.17 -1.84 -1.03"], "nearest_slab_atoms_ang": ["H -3.68 -0.25 0.74", "H 3.84 -0.05 -0.59", "H 1.10 -3.57 -0.51", "C 2.23 1.68 -2.00", "C -3.22 -1.20 -1.57", "C 0.74 -4.17 -1.47", "H -1.81 3.76 -1.33", "O 2.06 -2.58 -3.23", "H -2.60 -2.11 -1.58", "H 3.07 2.37 -1.79", "H 1.29 2.24 -1.88", "H -4.24 -1.51 -1.38", "Si 0.75 -3.56 -3.23", "H -0.22 -4.59 -1.16", "H 1.50 -4.95 -1.42", "Si 2.26 1.03 -3.73", "H 4.97 -1.10 -1.79", "Si -3.00 -0.44 -3.23", "H 5.20 1.35 -1.42", "O -1.68 0.51 -3.23", "O -0.60 -2.77 -3.65"]}}, "states_in_HSE06+D3(BJ)": {"heaped": {"moment_of_the_cell_muB": 6.0, "highest_filled_and_lowest_empty_level_on_the_mesh_from_the_vacuum_eV": [-4.79, -3.18]}, "clean slab": {"band_edges_from_the_vacuum_on_a_2x2_mesh_through_Gamma_eV": [-8.12, -0.72]}}, "lone_adatom": {"binding_against_the_free_atom_eV": {"r²SCAN+rVV10": 0.63, "PBEsol": 0.54, "rev-vdW-DF2": 0.46, "HSE06+D3(BJ)": 0.57}, "in_r²SCAN+rVV10": {"each_atom's_nearest_in_the_slab_ang": ["O 2.36"], "heights_over_the_clean_slab's_highest_atom_but_H_ang": [0.51], "largest_move_of_a_slab_atom_but_H_ang": 0.15, "bader_charge_e": -0.02, "atoms'_Hirshfeld_moments_muB": [2.8], "moment_of_the_cell_muB": 3.0, "highest_filled_and_lowest_empty_level_on_the_mesh_from_the_vacuum_eV": [-4.83, -3.32]}}, "free_atom's_unpaired_electrons": {"r²SCAN+rVV10": 3.0, "PBEsol": 3.0, "rev-vdW-DF2": 3.0, "HSE06+D3(BJ)": 3.0}, "bulk_metal_cohesive_energy_eV": {"r²SCAN+rVV10": 7.58, "PBEsol": 8.38, "rev-vdW-DF2": 7.71}, "clean_slab_in_r²SCAN+rVV10": {"band_edges_from_the_vacuum_on_a_2x2_mesh_through_Gamma_eV": [-7.33, -0.64]}, "other_runs": "Those of the lone adatom, the clean slab and the other references are in this pair's record of two atoms, and each smaller cluster's in its own.", "notes_on_the_results": {"doubts": ["With 1, 2, 3, 4, 5 and 6 Ir a reacted structure lies lower in r²SCAN+rVV10, so the intact ones that the energies use are only metastable."]}, "run_times": ["relaxations with a learned potential, and not DFT, 4 runs (134 atoms): 2 to 25 s each on one shared H100.", "search for a cluster's structures on the learned potential PET-MAD-S v1.6.0 (134 atoms): 1,603 s on 8 vCPUs (AMD EPYC).", "search for a cluster's structures on the learned potential PET-OMat-S v1.0.0 (134 atoms): 1,560 s on 8 vCPUs (Intel Xeon).", "r²SCAN+rVV10 points of a first look at a cluster (first steps chosen on PET-MAD-S v1.6.0, corrected to them), in the DFT code, 6 runs (134 atoms): 299 to 544 s each on 8 vCPUs (AMD EPYC 9755, Intel Xeon).", "r²SCAN+rVV10 points of a first look at a cluster (first steps chosen on PET-OMat-S v1.0.0, corrected to them), in the DFT code, 10 runs (134 atoms): 245 to 926 s each on 8 vCPUs (AMD EPYC, AMD EPYC 9755, Intel Xeon).", "r²SCAN+rVV10 points of a first look at a cluster, in the DFT code, 6 runs (134 atoms): 350 to 960 s each on 8 vCPUs (AMD EPYC 9755, Intel Xeon).", "r²SCAN+rVV10 points that relax a cluster (first steps chosen on PET-OMat-S v1.0.0, corrected to them), in the DFT code, 3 runs (134 atoms): 1,483 to 4,460 s each on 8 vCPUs (AMD EPYC 9755, Intel Xeon).", "r²SCAN+rVV10 points that relax a cluster (first steps chosen on PET-MAD-S v1.6.0, corrected to them), in the DFT code, 4 runs (134 atoms): 183 to 1,268 s each on 8 vCPUs (AMD EPYC, Intel Xeon).", "r²SCAN+rVV10 points that relax a cluster, in the DFT code (134 atoms): 431 s on 8 vCPUs (Intel Xeon).", "r²SCAN+rVV10 points that relax a cluster, with the search for lower states (first steps chosen on PET-MAD-S v1.6.0, corrected to them), in the DFT code, 3 runs (134 atoms): 648 to 3,216 s each on 16 vCPUs (AMD EPYC, Intel Xeon, Intel Xeon 6975P-C).", "PBEsol points that relax a cluster, with the search for lower states (first steps chosen on PET-MAD-S v1.6.0, corrected to them), in the DFT code (134 atoms): 346 s on 16 vCPUs (AMD EPYC).", "rev-vdW-DF2 points that relax a cluster, with the search for lower states (first steps chosen on PET-MAD-S v1.6.0, corrected to them), in the DFT code (134 atoms): 407 s on 16 vCPUs (Intel Xeon 6975P-C).", "HSE06+D3(BJ) single point of a cluster on its slab, with the search for lower states, in the DFT code (134 atoms): 4,251 s on 32 vCPUs (AMD EPYC).", "r²SCAN+rVV10 single points of a cluster lifted off its slab, with the search for lower states, in the DFT code (6 atoms): 1,624 s on 8 vCPUs (Intel Xeon)."]}